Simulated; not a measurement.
{"film": "amorphous In–Ga–Zn oxide (In:Ga:Zn = 1:3:2)", "defect": "one added F", "series": "Added F atoms in amorphous In–Ga–Zn oxide (In:Ga:Zn = 1:3:2), from site to site", "method": "Plane-wave PAW DFT in our DFT code, at the one k-point (¼, ¼, ¼) and at the film's own fixed lattice. r²SCAN found the structures, with the middle of a smooth cutoff at 330 eV in the searches and then at 540 eV. HSE06, DD-PBE0 and HISS are single points at those structures, at 510 eV. DD-PBE0 has 1/ε∞ = 0.294 of exact exchange, by the film's calculated ε∞, and HISS is a double range-separated hybrid. An even number of electrons was relaxed without spin, and then tested for a lower magnetic state in r²SCAN, but not in the hybrids. \"HSE06, relaxed\" is no single point, but has each structure converged again in HSE06. At each charge DFT relaxed starting structures about the site. Where a first round of those gave a form of the wanted sort, with an even number of electrons, a learned potential proposed more. The lowest form of that sort was taken, which needn't be the lowest in the cell. Where hops were searched, it then settled, step by step, into any lower minimum that it reaches with its charge kept, either over less than 0.2 eV or, if that minimum is no hop away, by a way no higher than its lowest hop. The film wasn't annealed about it. Only the ion F⁻ was searched, between the film's atoms or in the place of an O that it pushes out. The first starts lay within about 3.5 Å of the chosen O, and were followed wherever they relaxed to. A hop moves the defect by over 1.5 Å, or changes which anions are bonded to each other. It keeps its charge all the way, and in r²SCAN has a barrier back of at least 0.15 eV. Ways on which the charge leaves for a band weren't aimed at, and don't count. A move of under 2.5 Å counts only if the ion both loses a metal and gains one. Changing places with an O was hardly searched. A hop may only cross the void that it's in, and leaving that can take several times as much, so the lowest doesn't show how mobile it is. A hop's barrier is r²SCAN's highest saddle over the start, with no zero-point energy or correction for images. Where it has several, those within 0.1 eV of that one were tested too, and some lower ones, as where its prefactor is large. Its rate adds the waiting time over any of them that lengthens the wait by a quarter or more in some method. An untested one may still be the slowest. A rate is along that one way, and counts no time in any minimum but the start. A hop's end may fall further. A single hop may be undone, so these aren't the activation energies of diffusion. Climbing-image nudged elastic bands (NEBs) ran towards the likeliest neighbouring minima. A saddle was sought at each hump, and any that converged was relaxed down both sides, until saddles, or NEBs with no hump, joined the two ends, or a few rounds had run. The lowest hops found are given, with each sort of end in turn. Rates are from harmonic transition-state theory with quantum modes and no thermal expansion, times Skodje and Truhlar's tunnelling factor for a parabolic barrier. A prefactor is one saddle's rate divided by exp(−barrier/kT), so it includes the zero-point energy, which the barrier leaves out. Every method's rate has r²SCAN's prefactor, in which any other mode within 15 cm⁻¹ of zero counts as 15. The modes are the whole cell's, at the lower cutoff. Structures and charges are r²SCAN's. A way that was still unjoined after a few rounds of NEBs was dropped, unless those put it under every joined hop, in which case more were run. In, Ga and Zn count as bonded to O, F or N within 2.65, 2.35 and 2.5 Å, and to Cl within 0.35 more. Two anions are bonded within 2.1 Å, or 2.3 with Cl. A metal's count of O leaves out an added O₂. Its bond to O is broken or made if it passes that length by 0.15 Å on both sides.", "film's_making": "The film is modelled by 8 cubic, periodic and stoichiometric cells of 168 atoms, with no surface and no hydrogen of their own. A learned potential cooled each from a melt, at 10 K/ps from 1,900 to 700 K, at no pressure. r²SCAN relaxed the cells to zero pressure, though a cube keeps a shear stress of about 1 GPa, and aged them: it put a vacancy (neutral, and +2) or a proton at each O, or a hydride beside each metal atom, relaxed, undid that and relaxed again, and kept any form that was over 0.04 eV lower with no O–O or metal–metal bond. A wider search can still find lower ones. A sputtered or ALD film isn't made so, and its structure may differ.", "known_errors": "At 14 sites of seven such defects in two compositions, r²SCAN's search was repeated with about twice the starts and paths. Two, of F and Cl in an O's place, found lower starts and hadn't ended. Of the others' 14 lowest barriers, eight stayed within 0.05 eV, and six fell, by 3 to 23%, so a lower hop is often missed. Converged again in cells four times as large, in r²SCAN at the lower cutoff, 13 barriers moved by 0.06 eV (root mean square; 4% of their mean), and one of them by about 20%. Another, which moves 26 atoms, didn't converge there. At the same structures, 94 r²SCAN barriers, none of them O₂'s, differed in VASP by 0.05 eV (root mean square; 4% of their mean), and the oxide ion's by 9%. Against the RPA at the same structures, 131 barriers of F, Cl, N₂ and the oxide ion differed by 8% in r²SCAN, 4% in HSE06, 5% in DD-PBE0 and 14% in HISS (root mean squares, over their mean of 1.3 eV). These defects' prefactors weren't tested, and nor was the harmonic approximation.", "lab_check": "We know of no measured barrier or rate that is surely this defect's, so these values are unchecked.", "cell": {"atoms": "In12 Ga36 Zn24 O96", "side_Å": 12.81, "film's_density_g/cm³": 5.48}, "site": "cell 2, site 167, an O that was chosen at random, apart from its cell's others", "charges": [{"charge": "−1", "start": {"it_is": "a fluoride ion", "its_anions": [{"atom": "F", "its_metals_(and_how_many_O_each_has)": "Ga at 1.91 Å (4 O), Zn at 2.16 Å (4 O)", "Bader_charge_e": -0.8}]}, "search": "21 relaxations at neighbouring places, 34 NEBs and 18 saddles, some of which may be the same", "hops": [{"hop": "F moves to another place", "its_move_Å": 3.73, "its_metals": {"kept": "none", "lost": "GaZn", "gained": "GaZn2"}, "saddles_on_the_way": 2, "film's_change": {"furthest_move": "F by 3.73 Å", "move_over_0.5_Å": "1 F, 2 O and 1 Zn", "bonds_broken": "5 Zn–O", "bonds_made": "2 In–O and 2 Zn–O"}, "saddle": {"its_unstable_mode_moves_most": "F", "its_anions": [{"atom": "F", "its_metals_(and_how_many_O_each_has)": "Ga at 1.91 Å (4 O)", "Bader_charge_e": -0.81}], "atoms_within_3.5_Å_of_the_moving_F_xyz": "F 0.00 0.00 0.00; Ga -1.37 -0.02 1.33; O 0.00 -0.97 2.31; O -2.55 0.15 -0.19; Zn 0.38 -2.34 1.00; Ga 0.79 -1.61 -2.36; O 0.67 -2.78 -0.97; O 2.58 1.10 1.13; O -0.73 -0.73 -2.84; Zn -2.29 -0.98 -1.81; O -1.31 1.62 2.34; O 2.35 -0.63 -2.23; In 1.68 0.29 2.83; Ga -2.83 1.79 -0.90", "imaginary_wavenumber_cm⁻¹": 78}, "end": {"it_is": "a fluoride ion", "its_anions": [{"atom": "F", "its_metals_(and_how_many_O_each_has)": "Zn at 2.06 Å (3 O), Ga at 2.10 Å (4 O), Zn at 2.11 Å (3 O)", "Bader_charge_e": -0.81}]}, "end_over_the_start_eV": {"r²SCAN": 1.02, "HSE06": 1.0, "DD-PBE0": 0.98, "HISS": 0.91, "HSE06, relaxed": 1.0}, "barrier_eV": {"r²SCAN": 1.31, "HSE06": 1.27, "DD-PBE0": 1.28, "HISS": 1.3, "HSE06, relaxed": 1.27}, "barrier's_range_across_methods": {"eV": 0.04, "percent_of_their_mean": 3}, "zero-point_change_eV": 0.01, "other_saddles_that_slow_it": [{"over_r²SCAN's_highest_eV": {"r²SCAN": -0.03, "HSE06": 0.0, "DD-PBE0": -0.01, "HISS": -0.02}, "imaginary_wavenumber_cm⁻¹": 42, "zero-point_change_eV": 0.01, "prefactor_THz": {"100 °C": 3.6, "250 °C": 4.1, "400 °C": 4.4}}], "rates": {"100 °C": {"prefactor_THz": 1.9, "log10_of_the_rate_per_second": {"r²SCAN": -5.6, "HSE06": -5.1, "DD-PBE0": -5.2, "HISS": -5.3, "HSE06, relaxed": -5.1}, "range_in_decades": 0.5}, "250 °C": {"prefactor_THz": 2.2, "log10_of_the_rate_per_second": {"r²SCAN": -0.4, "HSE06": -0.1, "DD-PBE0": -0.2, "HISS": -0.3, "HSE06, relaxed": -0.1}, "range_in_decades": 0.3}, "400 °C": {"prefactor_THz": 2.3, "log10_of_the_rate_per_second": {"r²SCAN": 2.4, "HSE06": 2.7, "DD-PBE0": 2.6, "HISS": 2.5, "HSE06, relaxed": 2.6}, "range_in_decades": 0.3}}, "notes": ["Its rates count the other saddle given too, while the barrier and the prefactor beside them are those of r²SCAN's highest alone. A height over it is from single points at both saddles, as the search left them, with spin tested only at a narrow gap. Relaxed HSE06 takes HSE06's."]}, {"hop": "F moves to another place", "its_move_Å": 1.53, "its_metals": {"kept": "none", "lost": "GaZn", "gained": "Ga"}, "saddles_on_the_way": 2, "at_the_highest": "a rearrangement on the way", "film's_change": {"furthest_move": "O by 1.76 Å", "move_over_0.5_Å": "8 O, 1 F, 2 Zn and 1 Ga", "bonds_broken": "1 Ga–O and 7 Zn–O", "bonds_made": "1 In–O, 4 Ga–O and 4 Zn–O"}, "saddle": {"its_unstable_mode_moves_most": "O", "its_anions": [{"atom": "F", "its_metals_(and_how_many_O_each_has)": "Ga at 2.01 Å (5 O), Ga at 2.22 Å (4 O)", "Bader_charge_e": -0.82}], "moving_O's_metals": "Ga at 1.83 Å (5 O), Zn at 1.89 Å (4 O)", "atoms_within_3.5_Å_of_the_moving_O_xyz": "O 0.00 0.00 0.00; Ga 0.47 -0.41 -1.72; Zn -0.41 1.75 0.60; Ga 2.06 0.40 1.24; O 0.49 -2.36 -0.94; O 0.88 1.47 2.13; Zn -2.57 -0.30 -0.91; Ga -0.95 -2.68 0.31; O -1.24 -0.62 -2.50; O 2.79 0.63 -0.40; O 1.00 2.97 -0.10; O 0.65 1.56 -2.66; O 2.35 -1.35 1.73; O -2.65 -1.91 0.20; O -2.64 1.56 -1.40; Zn 2.24 -2.53 0.10; O 1.97 -0.83 -2.68", "imaginary_wavenumber_cm⁻¹": 135}, "end": {"it_is": "a fluoride ion", "its_anions": [{"atom": "F", "its_metals_(and_how_many_O_each_has)": "Ga at 1.94 Å (5 O)", "Bader_charge_e": -0.82}]}, "end_over_the_start_eV": {"r²SCAN": 1.28, "HSE06": 1.26, "DD-PBE0": 1.27, "HISS": 1.27, "HSE06, relaxed": 1.27}, "barrier_eV": {"r²SCAN": 1.69, "HSE06": 1.67, "DD-PBE0": 1.68, "HISS": 1.66, "HSE06, relaxed": 1.68}, "barrier's_range_across_methods": {"eV": 0.02, "percent_of_their_mean": 1}, "zero-point_change_eV": 0.01, "rates": {"100 °C": {"prefactor_THz": 4.5, "log10_of_the_rate_per_second": {"r²SCAN": -10.2, "HSE06": -9.9, "DD-PBE0": -10.1, "HISS": -9.8, "HSE06, relaxed": -10.1}, "range_in_decades": 0.3}, "250 °C": {"prefactor_THz": 5.2, "log10_of_the_rate_per_second": {"r²SCAN": -3.6, "HSE06": -3.4, "DD-PBE0": -3.5, "HISS": -3.3, "HSE06, relaxed": -3.5}, "range_in_decades": 0.2}, "400 °C": {"prefactor_THz": 5.5, "log10_of_the_rate_per_second": {"r²SCAN": 0.1, "HSE06": 0.2, "DD-PBE0": 0.2, "HISS": 0.3, "HSE06, relaxed": 0.2}, "range_in_decades": 0.2}}}], "barriers_of_the_other_hops_that_were_found,_in_r²SCAN_at_the_lower_cutoff_eV": [1.86, 1.92, 2.35]}], "note_on_the_runs": "A run of rough relaxations has up to four, with the time of all and the steps of the longest.", "run_times": ["rough r²SCAN relaxations of a search, in our DFT code, 6 runs (169 atoms): 228 to 1,205 s each on 4 vCPUs (AMD EPYC, Intel Xeon).", "rough r²SCAN bands, with their saddles and descents, in our DFT code, 34 runs (169 atoms): 261 to 7,838 s each on 4 vCPUs (AMD EPYC, Intel Xeon).", "r²SCAN saddle search and single point, in our DFT code, 2 runs (169 atoms): 320 to 496 s each on 8 vCPUs (Intel Xeon).", "single points in HSE06, DD-PBE0, HISS, with the search for lower states, in our DFT code, 4 runs (169 atoms): 40 to 64 s each on one H100.", "HSE06 saddle search and single point, in our DFT code, 2 runs (169 atoms): 31 to 32 s each on one H100.", "r²SCAN relaxation and single point, in our DFT code, 2 runs (169 atoms): 217 to 562 s each on 8 vCPUs (AMD EPYC, Intel Xeon).", "HSE06 relaxation and single point, in our DFT code, 2 runs (169 atoms): 26 to 29 s each on one H100.", "the whole cell's rough r²SCAN force constants, by finite differences, in our DFT code, 4 runs (169 atoms): 212 to 248 s each on one H100.", "single points in r²SCAN, HSE06, DD-PBE0, HISS, with the search for lower states, in our DFT code, 2 runs (169 atoms): 68 to 82 s each on one H100."]}